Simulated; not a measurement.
{"title": "Ordered monolayers of R–PO(OH)₂ (R = octyl) on bare RuO₂(110)", "method": "Plane-wave PAW DFT in VASP 6.6.1, at 0 K with no vibrations. rev-vdW-DF2 relaxed the structures, and r²SCAN+rVV10, optB88-vdW and BEEF-vdW are single points on those. The three vdW-DFs use VASP's recommended PAW datasets at 500 eV, and r²SCAN+rVV10 harder ones at 600 eV. The single points have real-space projectors, a dipole correction and on a metal a finer mesh of k-points than the relaxations. Smearing is Gaussian, of 0.15 eV on a metal and otherwise 0.03, and energies are extrapolated to none. At each density, rigid molecules with extended chains were packed from random starts, the learned potential PET-MAD-S with D3 relaxed and varied the best of those, and DFT relaxed the lowest few. The free molecule is the lowest of up to four conformers, with its chain extended. A second search on the potential began from the lowest arrangements of the heads and their protons that it had found with ethyl tails.", "known_errors": "This kind of calculation missed our marks against measured monolayers, each of which was compared at its measured density, or else at the one with the lowest energy per molecule. For 33 layers the change of work function was off by 0.5 to 0.6 eV (69 to 87%, by the functional), mostly too negative, which is about as poor as guessing one value. Only 8 of those were measured from a clean face, and there rev-vdW-DF2 was off by 0.4 eV (56%). The tilts of 22 were off by 23° (109%), mostly too large. The thicknesses of 13 were off by 18%, and the densities of 18 by 19%, both mostly too small. The energies are unchecked. A second, harder search of 55 random layers found a packing over 0.1 eV lower for 3 of them, by up to 0.3 eV (16%). It moved their changes of work function, which depend strongly on the packing, by about 0.14 eV (12%) on average, and by up to 1.6 eV. Finer k-points moved 16 layers' energies by at most 0.02 eV (0.3% on average). The layer is a perfect crystal with at most three molecules in its cell, on a flat face. So small a cell can space the heads unevenly, which overstates a layer's crowding. A real layer has disordered chains, domains and pinholes, and may rebuild the face, as thiolates do on Cu, Ag and Au by binding adatoms. The search started from the stated form of the head, with acidic protons free to move, so another form may be lower. No barrier to forming the layer, or to its falling apart, was calculated. The energies leave out the entropy that a gas loses on binding, and any solvent, so they don't by themselves say which density forms. ", "face": {"name": "bare RuO₂(110)", "made": "The slab was cut from the bulk crystal, with 3 trilayers. The lowest is held at the bulk's places. It keeps the lattice constants of r²SCAN+rVV10, and was relaxed again in each layer's own cell.", "caveat": "This slab's lowest state is magnetic in r²SCAN+rVV10, and more weakly so in RPBE, which wasn't checked against a measurement. The values here are with no spin."}, "molecule": {"formula": "C₈H₁₉O₃P", "smiles": "OP(=O)(O)CCCCCCCC", "R": "octyl"}, "equation": "R–PO(OH)₂ → RPO₃H* + H*", "notation": "* marks what is on the face, and a negative energy is downhill from the clean face and the gas. The H* is on one of the face's anions. A tilt is from the face's normal, and the thickness runs from the clean face's highest atom to each molecule's highest, both other than H, and is averaged over the cell's molecules. The change of work function is that of the vacuum level over the face, against that under the slab.", "layers": [{"molecules_per_nm²": 5.1, "area_per_molecule_Å²": 19.6, "molecules_in_the_cell": 2, "k_points": "7×7", "energy_of_the_equation_per_molecule_eV": {"rev-vdW-DF2": -3.0, "r²SCAN+rVV10": -3.22, "optB88-vdW": -3.42, "BEEF-vdW": -2.3}, "energy_per_area_in_rev-vdW-DF2_eV_per_nm²": -15.3, "change_of_work_function_eV": {"rev-vdW-DF2": -0.71, "r²SCAN+rVV10": -0.56, "optB88-vdW": -0.68, "BEEF-vdW": -0.6}, "work_function_of_the_clean_slab_eV": {"rev-vdW-DF2": 5.7, "r²SCAN+rVV10": 5.61, "optB88-vdW": 5.75, "BEEF-vdW": 5.78}, "tilt_of_each_tail_degrees": [24, 25], "thickness_Å": 12.0, "gauche_bonds_within_the_cell's_tails": 0, "each_molecule's_bonds_to_the_face_Å": ["O–Ru 2.07, O–Ru 2.09", "none"], "packings_relaxed_with_the_potential": 479, "DFT's_other_packings_above_it_eV_per_molecule": [0.04, 0.05], "doubts": ["Some of these results are doubtful; see the notes after them."], "notes_on_the_results": {"doubts": ["Not every molecule has a bond to the face, going by distances.", "Protons moved as it relaxed. In each cell the molecules have given 1 to the face, where by the equation they give 2. The values are of the relaxed structure.", "A run with spin in rev-vdW-DF2, on the relaxations' k-points, kept 1.0 μB a cell, which the values leave out."]}}, {"molecules_per_nm²": 3.4, "area_per_molecule_Å²": 29.4, "molecules_in_the_cell": 2, "k_points": "5×6", "energy_of_the_equation_per_molecule_eV": {"rev-vdW-DF2": -3.6, "r²SCAN+rVV10": -3.88, "optB88-vdW": -4.0, "BEEF-vdW": -2.85}, "energy_per_area_in_rev-vdW-DF2_eV_per_nm²": -12.2, "change_of_work_function_eV": {"rev-vdW-DF2": -0.35, "r²SCAN+rVV10": -0.2, "optB88-vdW": -0.32, "BEEF-vdW": -0.23}, "work_function_of_the_clean_slab_eV": {"rev-vdW-DF2": 5.68, "r²SCAN+rVV10": 5.61, "optB88-vdW": 5.76, "BEEF-vdW": 5.79}, "tilt_of_each_tail_degrees": [56, 52], "thickness_Å": 8.2, "gauche_bonds_within_the_cell's_tails": 0, "each_molecule's_bonds_to_the_face_Å": ["O–Ru 2.05", "O–Ru 2.06, O–Ru 2.10"], "packings_relaxed_with_the_potential": 479, "DFT's_other_packings_above_it_eV_per_molecule": [0.03, 0.07, 0.14], "doubts": ["Some of these results are doubtful; see the notes after them."], "notes_on_the_results": {"doubts": ["A run with spin in rev-vdW-DF2, on the relaxations' k-points, kept 1.0 μB a cell, which the values leave out."]}}, {"molecules_per_nm²": 2.55, "area_per_molecule_Å²": 39.2, "molecules_in_the_cell": 1, "k_points": "7×7", "energy_of_the_equation_per_molecule_eV": {"rev-vdW-DF2": -4.11, "r²SCAN+rVV10": -4.41, "optB88-vdW": -4.5, "BEEF-vdW": -3.4}, "energy_per_area_in_rev-vdW-DF2_eV_per_nm²": -10.5, "change_of_work_function_eV": {"rev-vdW-DF2": -0.73, "r²SCAN+rVV10": -0.62, "optB88-vdW": -0.7, "BEEF-vdW": -0.62}, "work_function_of_the_clean_slab_eV": {"rev-vdW-DF2": 5.7, "r²SCAN+rVV10": 5.61, "optB88-vdW": 5.75, "BEEF-vdW": 5.78}, "tilt_of_each_tail_degrees": [65], "thickness_Å": 6.5, "gauche_bonds_within_the_cell's_tails": 0, "each_molecule's_bonds_to_the_face_Å": ["O–Ru 2.04, O–Ru 2.12"], "packings_relaxed_with_the_potential": 240, "DFT's_other_packings_above_it_eV_per_molecule": [0.2], "doubts": ["Some of these results are doubtful; see the notes after them."], "notes_on_the_results": {"doubts": ["A run with spin in rev-vdW-DF2, on the relaxations' k-points, kept 1.2 μB a cell, which the values leave out."]}}], "between_the_densities": {"molecules_per_nm²_with_the_lowest_energy_per_molecule": {"rev-vdW-DF2": 2.55, "r²SCAN+rVV10": 2.55, "optB88-vdW": 2.55, "BEEF-vdW": 2.55}, "one_density_is_within_0.05_eV_of_the_lowest_in_every_method": true, "energy_of_each_added_molecule_eV": {"from 2.55 to 3.40 per nm²": {"rev-vdW-DF2": -2.1, "r²SCAN+rVV10": -2.3, "optB88-vdW": -2.5, "BEEF-vdW": -1.2}, "from 3.40 to 5.10 per nm²": {"rev-vdW-DF2": -1.8, "r²SCAN+rVV10": -1.9, "optB88-vdW": -2.3, "BEEF-vdW": -1.2}}, "note": "An added molecule's energy is a small difference between two layers, which magnifies their errors several times."}, "structure_of_one_layer": {"molecules_per_nm²": 3.4, "cell_Å": [[-1.595, 8.712, 0.0], [-6.114, -3.485, 0.0], [0.0, 0.0, 42.0]], "atoms_Å": ["O -5.14 3.48 1.00 held", "Ru -0.80 4.36 2.23 held", "Ru -3.85 2.61 2.23 held", "O -4.94 1.02 2.23 held", "O -2.77 4.21 2.23 held", "O -5.14 3.48 3.46 held", "O -3.36 6.11 4.14", "Ru -5.13 3.49 5.41", "Ru -5.62 0.01 5.37", "O -3.16 3.64 5.37", "O -4.53 1.61 5.40", "O -3.35 6.10 6.62", "O -5.10 3.52 7.34", "Ru -3.37 6.16 8.54", "Ru -3.80 2.66 8.58", "O -4.89 1.07 8.51", "O -2.74 4.28 8.66", "O -5.16 3.46 9.87", "O -2.57 1.74 1.00 held", "Ru -4.34 -0.87 2.23 held", "Ru -1.28 0.87 2.23 held", "O -2.37 -0.73 2.23 held", "O -6.32 -1.02 2.23 held", "O -2.57 1.74 3.46 held", "O -0.79 4.37 4.14", "Ru -2.56 1.76 5.40", "Ru -3.05 -1.73 5.37", "O -0.59 1.89 5.37", "O -1.96 -0.13 5.40", "O -0.80 4.35 6.63", "O -2.51 1.82 7.34", "Ru -0.76 4.42 8.56", "Ru -1.23 0.93 8.59", "O -2.33 -0.66 8.48", "O -6.26 -0.94 8.64", "O -2.51 1.79 9.82", "O 0.00 -0.00 1.00 held", "Ru -3.37 6.10 2.23 held", "Ru -6.42 4.36 2.23 held", "O -1.39 6.24 2.23 held", "O -5.34 5.95 2.23 held", "O 0.00 -0.00 3.46 held", "O -4.33 -0.86 4.15", "Ru 0.01 0.01 5.40", "Ru -2.07 5.24 5.37", "O -5.73 5.38 5.38", "O -7.10 3.35 5.41", "O -4.35 -0.86 6.61", "O 0.03 0.06 7.33", "Ru -4.29 -0.81 8.54", "Ru -6.42 4.40 8.56", "O -1.40 6.29 8.55", "O -5.33 5.99 8.55", "O 0.05 0.05 9.75", "O -1.58 2.78 11.86", "P -1.05 4.20 11.92", "O -0.49 4.73 10.57", "O -2.14 5.23 12.42", "C 0.26 4.34 13.14", "C 0.71 5.76 13.49", "C 1.87 5.71 14.48", "C 2.34 7.07 14.99", "C 3.52 6.93 15.95", "C 4.11 8.26 16.43", "C 5.29 8.07 17.38", "C 5.92 9.38 17.85", "H -2.15 2.23 10.75", "H 1.09 3.76 12.71", "H -0.09 3.81 14.04", "H -0.14 6.32 13.92", "H 1.02 6.31 12.59", "H 2.72 5.20 14.00", "H 1.58 5.08 15.35", "H 1.50 7.59 15.49", "H 2.64 7.69 14.12", "H 3.21 6.33 16.82", "H 4.32 6.35 15.45", "H 4.43 8.86 15.55", "H 3.32 8.85 16.93", "H 6.06 7.45 16.88", "H 4.96 7.47 18.25", "H 6.77 9.20 18.53", "H 5.18 10.00 18.39", "H 6.29 9.96 17.00", "O -5.95 5.67 11.68", "P -4.93 6.82 11.36", "O -3.65 6.30 10.62", "O -5.66 7.94 10.58", "C -4.38 7.32 12.99", "C -3.17 8.27 13.06", "C -2.74 8.43 14.52", "C -1.49 9.30 14.70", "C -1.13 9.51 16.17", "C 0.11 10.38 16.38", "C 0.46 10.60 17.85", "C 1.64 11.55 18.05", "H -5.62 2.76 10.39", "H -4.14 6.36 13.49", "H -5.25 7.73 13.52", "H -3.42 9.25 12.63", "H -2.34 7.86 12.47", "H -2.55 7.43 14.96", "H -3.57 8.86 15.10", "H -1.66 10.28 14.21", "H -0.64 8.84 14.16", "H -1.98 9.97 16.70", "H -0.97 8.53 16.65", "H 0.98 9.92 15.86", "H -0.04 11.36 15.89", "H 0.69 9.62 18.32", "H -0.43 10.99 18.38", "H 1.87 11.70 19.12", "H 1.42 12.55 17.62", "H 2.55 11.18 17.55", "H 0.99 0.34 11.01", "H -2.70 5.62 11.66"]}, "run_times": ["rev-vdW-DF2 relaxation of a molecule in VASP, with the learned potential PET-MAD-S choosing the steps, 4 runs (31 atoms): 406 to 775 s each on 32 vCPUs (AMD EPYC).", "single points of a molecule in VASP, in rev-vdW-DF2, optB88-vdW, BEEF-vdW (31 atoms): 419 s on 32 vCPUs (AMD EPYC).", "single points of a molecule in VASP, in r²SCAN+rVV10 (31 atoms): 472 s on 32 vCPUs (AMD EPYC).", "search over packings with the learned potential PET-MAD-S and D3, 20 runs (62 to 116 atoms): 582 to 1,748 s each on 32 vCPUs (AMD EPYC, Intel Xeon).", "rev-vdW-DF2 relaxation in VASP, with the learned potential PET-MAD-S choosing the steps, 13 runs (54 to 116 atoms): 1,911 to 13,354 s each on 32 vCPUs (AMD EPYC, Intel Xeon).", "rev-vdW-DF2 relaxation in VASP, with the learned potential PET-MAD-S choosing the steps, 4 runs (36 atoms): 1,876 to 3,102 s each on 16 vCPUs (AMD EPYC, Intel Xeon).", "single points in VASP, in rev-vdW-DF2, optB88-vdW, BEEF-vdW, 6 runs (54 to 116 atoms): 3,456 to 8,462 s each on 32 vCPUs (AMD EPYC, Intel Xeon).", "single points in VASP, in r²SCAN+rVV10, 5 runs (36 to 116 atoms): 4,768 to 7,138 s each on 32 vCPUs (AMD EPYC).", "single points in VASP, in rev-vdW-DF2, with spin, 3 runs (67 to 116 atoms): 1,380 to 2,693 s each on 32 vCPUs (AMD EPYC).", "single points in VASP, in rev-vdW-DF2, optB88-vdW, BEEF-vdW (36 atoms): 7,640 s on 16 vCPUs (AMD EPYC).", "search over packings with the learned potential PET-MAD-S and D3, 10 runs (49 to 67 atoms): 256 to 548 s each on 16 vCPUs (AMD EPYC, Intel Xeon)."]}